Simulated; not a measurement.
{"formula": "Ba2Ca3Si4", "space_group": "C2/m", "property": "orbital make-up of the electronic states", "method": {"name": "r²SCAN, with Löwdin's projections of the states", "program": "our DFT code", "known_error": "In our tests on 61 crystals, our DFT code and VASP agreed within 0.05 eV on a centre and 1 point on a share nine times in ten, but another choice of orbitals often changes a share by 10 to 60% of itself, and typically moves a centre by 0.1 eV, or by 0.3 for an early metal's d and 0.7 for a metal's p."}, "notes": ["Our DFT code projects the states on free atoms' orbitals, made orthogonal by Löwdin's method, and our own script averages over energy, so counts and shares are approximate.", "A shell's centre is the mean energy of the middle 80% of its filled states, over all its element's atoms, and its marks are the means around their 10% and 90% points. Its count includes its share of the bonds, so a formally empty shell has one too.", "Energies are from the Fermi level, and states are counted down to −17 eV. A shell may have gaps between its marks, so its centre is a mean and needn't be a level. Weight in a distant band can pull a mark far out, and the centre too.", "Densities of states are of both spins, and are converged to about 5%, except beside narrow peaks and in dips. Those at the Fermi level are averaged over about 0.1 eV, so beside a steep edge they take in its tail.", "The rest of the states lies in shells that aren't named, such as most elements' outer s, or in no orbital, as between the atoms. Most metals' empty p shells aren't projected on, so their neighbours' counts and shares take in part of that weight.", "The empty d shells of Ba and Ca are projected on for the shares, and not for the counts.", "The d shells of Ba and Ca are wide enough to take in part of the neighbours' states, so their weight at the Fermi level can be too high.", "These states are calculated without spin–orbit coupling, which would split Ba 5p."], "caution": "The crystal's structure or ground state is in some doubt; see the notes after the results.", "structure": {"cell": {"a": 13.281, "b": 4.892, "c": 16.521, "beta": 96.33}, "sites": [["Ba", "4i", 0.0484, 0, 0.3664], ["Ba", "4i", 0.1257, 0, 0.0954], ["Ca", "4i", 0.1319, 0, 0.8581], ["Ca", "4i", 0.2276, 0, 0.5696], ["Ca", "4i", 0.3219, 0, 0.2915], ["Si", "4i", 0.3106, 0, 0.7563], ["Si", "4i", 0.4107, 0, 0.4675], ["Si", "4i", 0.4425, 0, 0.0531], ["Si", "4i", 0.4909, 0, 0.8029]], "relaxed_in": "r²SCAN", "starting_structure": "a guess, made by putting other elements into another crystal's structure, and relaxing or resizing it with learned potentials"}, "values": {"filled_shells": {"Ba 5p": {"electrons_per_atom": 6.0, "centre_eV": -13.85, "lower_mark_eV": -14.0, "upper_mark_eV": -13.6}, "Si 3p": {"electrons_per_atom": 3.8, "centre_eV": -1.98, "lower_mark_eV": -5.2, "upper_mark_eV": -0.5}}, "states_at_the_fermi_level_per_eV_per_atom": 0.31, "mean_states_per_eV_per_atom_in_ranges_from_the_fermi_level": {"−1.5 to 0 eV": 0.58, "−0.3 to 0 eV": 0.51, "0 to 0.3 eV": 0.32, "0 to 1.5 eV": 0.54}, "shares_at_the_fermi_level_percent": {"Si 3p": 40, "Ca 3d": 27, "Ba 5d": 22, "the rest": 11}, "states_at_the_fermi_level_per_eV_per_atom_of_its_element": {"Ba 5d": 0.3, "Ca 3d": 0.25, "Si 3p": 0.28}}, "ground_state": {"method": "r²SCAN", "program": "our DFT code", "energy_above_hull_meV_per_atom": 105, "magnetic_order": "ferromagnetic", "kind_of_order_is_decided_in_this_method": false}, "notes_on_the_results": {"notes": ["Within 1.5 eV of the Fermi level the density of states, per eV and atom and averaged over about 0.1 eV, is highest (0.85) at −1.40 eV. Within 1.5 eV of the Fermi level it is lowest (0.31) at the Fermi level.", "The remaining notes are on the crystal's structure and ground state.", "The magnetic order is undecided, since a rougher run with opposed spins, which are slight within the atomic spheres, ended near or below parallel spins and wasn't followed up. DFT often gives a metal weak moments that the real one lacks, so this one's may not be real."]}, "run_times": {"this_property": ["Our DFT code, r²SCAN single point with density of states, 2 runs (18 atoms, 192 k-points, 784-point k-mesh for the density of states, spin-polarised): 3.4 to 5.4 min each on 16 vCPUs.", "Of these, the runs added for the analysis of the shells (methods run: r²SCAN) used 54 vCPU-minutes.", "Of these, the runs added for the analysis of the Fermi level (methods run: r²SCAN) used 86 vCPU-minutes.", "A calculation may also rest on runs that weren't added for it."]}}